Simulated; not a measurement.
{"material": "P6/mmm LaCu₂(10-10) on P-4m2 AlInAs₂(100) [zincblende (110)]", "family": "metals on semiconductors and insulators", "design": {"substrate": "AlInAs2", "film": "LaCu2", "fit": 1}, "method": "One abrupt interface between two stoichiometric slabs in vacuum, at 0 K, with the film strained to the substrate. Indices are on the axes of each space group's standard setting. Each crystal was relaxed beforehand in r²SCAN+rVV10 in VASP. The learned potential PET-MAD ranked its faces and endings, and with D3 chose the arrangement, and but for magnetic metals and some other magnets set the film's thinning and inner displacements and each slab's far face, which DFT holds as they are. r²SCAN+rVV10 in our DFT code (PAW, 480 eV, dipole correction) relaxed up to 6 Å on each side of the interface, and the same atoms of each slab alone, for up to three pairs of endings. The values are those of the pair with the highest work of separation less the cost of its two cuts, which is the potential's less what the bare slabs gain in DFT. Band edges are those of the unstrained bulk crystals in HSE06, plus any spin–orbit shift from r²SCAN in VASP, lined up by the atoms' potentials in each slab's middle, and followed to the interface along any field there.", "check_against_measurements": {"summary": "The barriers were compared with published measurements on 249 pairs, whatever face was measured and with a pair's two barriers related by its measured gap, and were 0.45 eV off for electrons and 0.53 for holes (root mean square), with the largest misses on wide gaps. Their differences between two substrates under one metal beat predicting none, though for electrons only narrowly without the gaps of over 5 eV, but those between two metals on one substrate didn't: they were 0.44 eV off against 0.38, though 70% of those measured at 0.2 eV or more had the right sign. The works were compared with those of 62 pairs, mostly from liquid drops on ceramics or glass and then raised by 28% (the median by which the solid metals' calculated surface energies exceed their liquids' measured surface tensions), and were 0.76 J/m² too high on average, most of all on nitrides, SiC and diamond, and their differences were worse than predicting none (1.04 against 0.54 J/m²). The dipole is unchecked. Where two metals' barriers were calculated to differ by 0.65 eV or more, the measured difference was typically a third of that, so a ranking of metals is the calculation's, and may not hold in real contacts. The 25 electron barriers that were calculated at 0.6 eV or less, with 1.5 eV or more for holes, were 0.5 eV too low on average. About a fifth of the library was added after this comparison: most of its magnets, ordered alloys and semimetals, every crystal of over 24 atoms, and those with Pr, Nd or a noble gas. Eleven electron barriers with those metals, seven of them Cr's, were then 0.77 eV off, or 0.43 without Cr on BN, which was 2.2 eV too low. Three more were stopped unfinished.", "properties": {"electron barrier": {"bar": "missed, with an error in a change of substrate of 0.63 eV, against a bar of 0.40 and 1.31 for predicting no change", "least_change_taken_as_resolved": "0.65 eV"}, "hole barrier": {"bar": "missed, with an error in a change of substrate of 0.80 eV, against a bar of 0.40 and 1.71 for predicting no change", "least_change_taken_as_resolved": "0.8 eV"}}, "failed": {"a barrier's change between two metals on one substrate": "an error of 0.44 eV, against a bar of 0.40 and 0.38 for predicting no change", "work of separation": "an error in a change of 1.04 J/m², against a bar of 0.45 and 0.54 for predicting no change"}}, "known_limit": "Against measurements of liquid metals on crystals with a gap, this method's works of separation did worse than predicting no change. They are those of ideal, clean faces, and can be many times the measured ones, above all on diamond, SiC and nitrides.", "warnings": ["Under this face, AlInAs₂'s ordered cell has planes with unlike shares of In and Al, where a random alloy's are alike. So its bare levels and the values belong to this ordering and ending, and needn't be the alloy's.", "AlInAs₂ is a small ordered cell, which stands for a crystal whose mixed atoms are usually disordered. Its gap and band edges may differ from a random one's by a few tenths of an eV.", "Nothing tests how far the two crystals would react in time, or whether this interface could be grown. Other faces, endings or oxygen contents can give very different values."], "caution": "Some of these results are doubtful; see the notes after them.", "substrate": {"formula": "AlInAs2", "space_group": "P-4m2", "lattice_lengths_A": [4.14, 4.14, 5.898], "face": "(100)", "cells_in_the_ending": 1, "outer_planes_before_relaxing": "InAs, AlAs at 2.1 Å", "on_the_relaxed_bare_face": "each element's outermost atom lies at a depth of 0.0 Å for As, 0.7 Å for In and 2.2 Å for Al", "hse06_gap_eV": 1.4, "r2scan_rvv10_gap_without_spin_orbit_coupling_eV": 1.22, "spin_orbit_coupling_included": true, "bare_ionisation_energy_eV": 5.33, "bare_electron_affinity_eV": 3.93}, "film": {"formula": "LaCu2", "space_group": "P6/mmm", "lattice_lengths_A": [4.283, 4.283, 3.848], "face": "(10-10)", "cells_in_the_ending": 1, "outer_planes_before_relaxing": "Cu, La at 1.2 Å, Cu at 2.5 Å", "on_the_relaxed_bare_face": "each element's outermost atom lies at a depth of 0.0 Å for Cu and 1.1 Å for La", "note": "The lattice lengths are the unstrained crystal's, and the bare levels the strained film's.", "bare_work_function_eV": 4.05}, "fit": "3 cells of LaCu₂(10-10) on 2 of AlInAs₂(100), with [1-210] along [010], in 48.8 Å² and 84 atoms; the film is strained by +2.2% and −3.4% in the plane and +1.6% along its normal", "values": {"electron_barrier_eV": 0.71, "hole_barrier_eV": 0.69, "work_of_separation_J_per_m2": 1.95, "shortest_distance_across_A": 2.39, "interface_dipole_eV": -0.58}, "standard_errors": {"work_of_separation_J_per_m2": 0.01, "electron_barrier_eV": 0.08, "hole_barrier_eV": 0.08, "interface_dipole_eV": 0.03, "shortest_distance_across_A": 0.05}, "definitions": {"electron_barrier_eV": "The substrate's conduction edge less the Fermi level.", "hole_barrier_eV": "The Fermi level less the substrate's valence edge.", "work_of_separation_J_per_m2": "The energy to part the interface into two relaxed slabs, with the film still strained.", "shortest_distance_across_A": "The shortest distance between an atom of the substrate and one of the film.", "interface_dipole_eV": "How far joining raises the film's levels against the substrate's, from where a common vacuum level puts them.", "standard_errors": "Rough allowances for tied endings, a field in a slab, charge in r²SCAN's bands or a semimetal's gap on the k-mesh. They aren't statistical, and leave out the method's own error."}, "search": ["the learned potential PET-MAD, with D3's dispersion, relaxed 48 placings of 6 pairs of endings, and has a work of separation of 2.09 J/m² for this one", "AlInAs₂ ends, before relaxing and in one cell of its face, in InAs, AlAs at 2.1 Å", "LaCu₂ ends, before relaxing and in one cell of its face, in Cu, La at 1.2 Å, Cu at 2.5 Å", "AlInAs₂'s indices are on its ordered cell's axes, and its (100) is the (110) face of its parent zincblende"], "other_endings": ["in the same DFT with AlInAs₂ ending in AlAs, InAs at 2.1 Å and LaCu₂ ending in Cu, Cu at 1.2 Å, La at 2.5 Å, which ranks 0.01 J/m² behind: electron barrier 0.54 eV, hole barrier 0.86 eV, dipole −0.52 eV and work of separation 1.97 J/m², with a bare ionisation energy of 5.45 eV for AlInAs₂, a bare work function of 4.07 eV for LaCu₂ and Cu–As nearest across (its joined cell's furthest atom, of Cu, moved 1.61 Å; less sure, for a rearranged joined cell and a rearranged bare slab)", "in the same DFT with AlInAs₂ ending in AlAs, InAs at 2.1 Å, which ranks 0.02 J/m² behind: electron barrier 0.57 eV, hole barrier 0.83 eV, dipole −0.56 eV and work of separation 1.92 J/m², with a bare ionisation energy of 5.45 eV for AlInAs₂ and Cu–As nearest across (its joined cell's furthest atom, of Cu, moved 0.87 Å)", "another pair of endings ties with the first, in this ranking or in the potential's alone, so its values could have come first"], "bonding": "shortest distance across 2.39 Å (Cu–As, the film's atom first); contacts within 1.17 times their covalent radii and 0.7 Å of both atoms' shortest: Cu–As 6.1 per nm² at 2.39–2.69 Å, Cu–In 12.3 per nm² at 2.67–2.95 Å, La–As 4.1 per nm² at 3.06 Å, La–In 4.1 per nm² at 3.14–3.21 Å", "structure": {"cell_A": [[4.14, 0.0, 0.0], [0.0, 11.796, 0.0], [0.0, 0.0, 51.84]], "symbols": "Al As In As Al As In As Al As In As Al As In As Al As In As Al As In As Al As In As Al As In As Al As In As Al As In As Al As In As Al As In As Cu La Cu Cu La Cu Cu La Cu Cu La Cu Cu La Cu Cu La Cu Cu La Cu Cu La Cu Cu La Cu Cu La Cu Cu La Cu Cu La Cu", "substrate_atoms": 48, "positions_from_the_learned_potential_A": [[2.07, 2.56, 7.53], [4.14, 1.47, 6.78], [0.0, 0.03, 9.01], [2.07, 4.32, 9.19], [2.07, 2.93, 11.24], [4.14, 1.58, 11.18], [0.0, 0.0, 13.28], [2.07, 4.3, 13.28], [2.07, 2.95, 15.35], [0.0, 1.6, 15.35], [0.0, 0.0, 17.42], [2.07, 4.3, 17.42], [2.07, 2.95, 19.49], [0.0, 1.6, 19.49], [0.0, 0.0, 21.56], [2.07, 4.3, 21.56], [2.07, 2.95, 23.63], [0.0, 1.6, 23.63], [0.0, 11.7, 25.59], [2.07, 4.33, 25.72], [2.06, 2.9, 27.74], [4.14, 1.58, 27.54], [4.14, 0.34, 29.77], [2.07, 3.42, 30.15], [2.07, 8.45, 7.53], [4.14, 7.37, 6.78], [0.0, 5.93, 9.01], [2.07, 10.22, 9.19], [2.07, 8.83, 11.24], [4.14, 7.47, 11.18], [0.0, 5.9, 13.28], [2.07, 10.2, 13.28], [2.07, 8.85, 15.35], [0.0, 7.5, 15.35], [0.0, 5.9, 17.42], [2.07, 10.2, 17.42], [2.07, 8.85, 19.49], [0.0, 7.5, 19.49], [0.0, 5.9, 21.56], [2.07, 10.2, 21.56], [2.07, 8.85, 23.63], [0.0, 7.5, 23.63], [4.14, 5.92, 25.72], [2.07, 10.14, 25.71], [2.07, 8.92, 27.85], [4.14, 7.55, 27.8], [4.14, 6.5, 30.17], [2.07, 10.1, 30.07], [4.13, 0.82, 45.06], [2.07, 10.65, 43.9], [0.0, 0.83, 42.67], [2.07, 0.82, 41.42], [0.01, 10.66, 40.19], [2.07, 0.83, 38.95], [0.0, 0.82, 37.66], [2.07, 10.73, 36.41], [0.0, 0.82, 35.08], [2.07, 0.83, 33.74], [4.14, 10.56, 32.49], [2.07, 1.03, 31.3], [4.13, 4.75, 45.06], [2.07, 2.78, 43.9], [0.0, 4.76, 42.67], [2.07, 4.76, 41.42], [0.01, 2.79, 40.19], [2.07, 4.76, 38.95], [0.0, 4.76, 37.66], [2.07, 2.71, 36.36], [0.0, 4.56, 35.24], [2.07, 4.66, 33.93], [4.14, 2.95, 32.32], [2.07, 5.45, 31.47], [4.13, 8.68, 45.06], [2.07, 6.72, 43.9], [0.0, 8.69, 42.67], [2.07, 8.69, 41.42], [0.01, 6.72, 40.19], [2.07, 8.69, 38.95], [0.0, 8.69, 37.66], [2.07, 6.72, 36.6], [0.0, 8.9, 35.27], [2.07, 8.83, 33.96], [0.0, 6.75, 33.35], [2.07, 8.05, 31.48]], "relaxed_positions_A": [[2.07, 2.56, 7.53], [4.14, 1.47, 6.78], [0.0, 0.03, 9.01], [2.07, 4.32, 9.19], [2.07, 2.93, 11.24], [4.14, 1.58, 11.18], [0.0, 0.0, 13.28], [2.07, 4.3, 13.28], [2.07, 2.95, 15.35], [0.0, 1.6, 15.35], [0.0, 0.0, 17.42], [2.07, 4.3, 17.42], [2.07, 2.95, 19.49], [0.0, 1.6, 19.49], [0.0, 0.0, 21.56], [2.07, 4.3, 21.56], [2.07, 2.95, 23.63], [0.0, 1.6, 23.63], [0.0, 11.71, 25.6], [2.07, 4.32, 25.72], [2.07, 2.91, 27.77], [4.14, 1.6, 27.54], [4.14, 0.34, 29.78], [2.07, 3.48, 30.17], [2.07, 8.45, 7.53], [4.14, 7.37, 6.78], [0.0, 5.93, 9.01], [2.07, 10.22, 9.19], [2.07, 8.83, 11.24], [4.14, 7.47, 11.18], [0.0, 5.9, 13.28], [2.07, 10.2, 13.28], [2.07, 8.85, 15.35], [0.0, 7.5, 15.35], [0.0, 5.9, 17.42], [2.07, 10.2, 17.42], [2.07, 8.85, 19.49], [0.0, 7.5, 19.49], [0.0, 5.9, 21.56], [2.07, 10.2, 21.56], [2.07, 8.85, 23.63], [0.0, 7.5, 23.63], [4.14, 5.91, 25.71], [2.07, 10.15, 25.71], [2.07, 8.9, 27.86], [4.14, 7.53, 27.78], [4.14, 6.47, 30.15], [2.07, 10.13, 30.05], [4.13, 0.83, 45.14], [2.06, 10.66, 43.98], [-0.0, 0.84, 42.75], [2.07, 0.83, 41.5], [0.0, 10.67, 40.27], [2.07, 0.84, 39.03], [0.0, 0.83, 37.74], [2.07, 10.72, 36.48], [0.0, 0.82, 35.1], [2.07, 0.81, 33.78], [4.14, 10.53, 32.49], [2.07, 1.05, 31.33], [4.13, 4.76, 45.14], [2.06, 2.79, 43.98], [-0.0, 4.77, 42.75], [2.07, 4.77, 41.5], [0.0, 2.8, 40.27], [2.07, 4.77, 39.03], [0.0, 4.77, 37.74], [2.07, 2.75, 36.46], [0.0, 4.58, 35.31], [2.07, 4.69, 33.99], [4.14, 2.98, 32.37], [2.07, 5.47, 31.5], [4.13, 8.69, 45.14], [2.06, 6.73, 43.98], [-0.0, 8.7, 42.75], [2.07, 8.7, 41.5], [0.0, 6.73, 40.27], [2.07, 8.7, 39.03], [0.0, 8.7, 37.74], [2.07, 6.73, 36.64], [0.0, 8.91, 35.32], [2.07, 8.82, 34.0], [0.0, 6.76, 33.34], [2.07, 8.09, 31.48]], "largest_force_eV_per_A": 0.023}, "notes_on_the_results": {"warnings": ["The crystals have begun to react or mix, and the values include that. These atoms have lost at least half of their shortest bonds to their own crystal, and are bonded to the other: 1 As of AlInAs₂ (from In to Cu) and 1 In of AlInAs₂ (from As to Cu)."]}, "run_times": ["structure search with the learned potential PET-MAD and D3 (84 atoms): 182 s on 16 vCPUs (AMD EPYC).", "r²SCAN+rVV10 potentials and edges of a bulk crystal in our DFT code (4 atoms): 4 s on 16 vCPUs (AMD EPYC).", "HSE06 band edges of a bulk crystal in our DFT code (4 atoms): 7 s on 16 vCPUs (AMD EPYC).", "r²SCAN+rVV10 relaxation of a slab in our DFT code, 5 runs (36 to 84 atoms): 29 to 155 s each on 16 vCPUs (AMD EPYC).", "r²SCAN+rVV10 single point of a slab in our DFT code, 6 runs (36 to 84 atoms): 63 to 356 s each on 16 vCPUs (AMD EPYC, Intel Xeon).", "r²SCAN+rVV10 relaxation of a slab in our DFT code, 2 runs (36 to 84 atoms): 243 to 715 s each on 16 vCPUs (AMD EPYC, Intel Xeon).", "r²SCAN+rVV10 single point of a slab in our DFT code (84 atoms): 2,302 s on 16 vCPUs (Intel Xeon)."]}